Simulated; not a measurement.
{"formula": "Au3P", "space_group": "Pmmn", "property": "orbital make-up of the electronic states", "method": {"name": "r²SCAN, with Löwdin's projections of the states", "program": "our DFT code", "known_error": "In our tests on 61 crystals, our DFT code and VASP agreed within 0.05 eV on a centre and 1 point on a share nine times in ten, but another choice of orbitals often changes a share by 10 to 60% of itself, and typically moves a centre by 0.1 eV, or by 0.3 for an early metal's d and 0.7 for a metal's p."}, "notes": ["Our DFT code projects the states on free atoms' orbitals, made orthogonal by Löwdin's method, and our own script averages over energy, so counts and shares are approximate.", "A shell's centre is the mean energy of the middle 80% of its filled states, over all its element's atoms, and its marks are the means around their 10% and 90% points. Its count includes its share of the bonds, so a formally empty shell has one too.", "Energies are from the Fermi level, and states are counted down to −12 eV, or −17 for P 3p. A shell may have gaps between its marks, so its centre is a mean and needn't be a level. Weight in a distant band can pull a mark far out, and the centre too.", "Densities of states are of both spins, and are converged to about 5%, except beside narrow peaks and in dips. Those at the Fermi level are averaged over about 0.1 eV, so beside a steep edge they take in its tail.", "The rest of the states lies in shells that aren't named, such as most elements' outer s, or in no orbital, as between the atoms. Most metals' empty p shells aren't projected on, so their neighbours' counts and shares take in part of that weight.", "These states are calculated without spin–orbit coupling, which would split Au 5d."], "caution": "The crystal's structure or ground state is in some doubt; see the notes after the results.", "values": {"filled_shells": {"Au 5d": {"electrons_per_atom": 9.6, "centre_eV": -4.35, "lower_mark_eV": -6.3, "upper_mark_eV": -2.4}, "P 3p": {"electrons_per_atom": 3.7, "centre_eV": -4.28, "lower_mark_eV": -7.5, "upper_mark_eV": -0.5}}, "states_at_the_fermi_level_per_eV_per_atom": 0.25, "mean_states_per_eV_per_atom_in_ranges_from_the_fermi_level": {"−1.5 to 0 eV": 0.49, "−0.3 to 0 eV": 0.4, "0 to 0.3 eV": 0.2, "0 to 1.5 eV": 0.25}, "shares_at_the_fermi_level_percent": {"P 3p": 39, "Au 5d": 27, "the rest": 34}, "states_at_the_fermi_level_per_eV_per_atom_of_its_element": {"Au 5d": 0.091, "P 3p": 0.4}}, "structure": {"origin_choice": 2, "cell": {"a": 2.992, "b": 8.14, "c": 6.061}, "sites": [["Au", "2a", 0.25, 0.25, 0.2419], ["Au", "4e", 0.25, 0.061, 0.6762], ["P", "2b", 0.25, 0.75, 0.1053]], "relaxed_in": "r²SCAN", "starting_structure": "a guess, made by putting other elements into a known structure and scaling its cell"}, "ground_state": {"method": "r²SCAN", "program": "our DFT code", "energy_above_hull_meV_per_atom": 264, "magnetic_order": "none"}, "notes_on_the_results": {"notes": ["Within 1.5 eV of the Fermi level the density of states, per eV and atom and averaged over about 0.1 eV, is highest (0.68) at −1.45 eV. Within 1.5 eV of the Fermi level it is lowest (0.19) at +0.10 eV.", "The remaining notes are on the crystal's structure and ground state.", "The crystal's relaxation moved far from the starting structure.", "Started from a learned potential's guess instead, DFT relaxes the crystal into another form, with space group Pmmn and 20.15 Å³ per atom, which is 4 meV per atom lower."]}, "run_times": {"this_property": ["Our DFT code, r²SCAN single point with density of states (8 atoms, 360 k-points, 1,936-point k-mesh for the density of states): 22 s on 16 vCPUs (AMD EPYC)."]}}